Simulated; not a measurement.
{"property": "how strain changes a point defect's energies", "host": "wurtzite AlN", "formula": "AlN", "defect": "As on a site of Al", "symbol": "As_Al", "method": "Plane-wave PAW DFT, in a supercell of 160 sites with one k-point away from Γ, Gaussian smearing of 0.01 eV and no symmetry, at 0 K and without vibrations, dispersion or spin–orbit coupling. Each charge starts from its own lowest site, structure and spin, which a search of many sites, rebonded shapes and random moves had found in r²SCAN and HSE06, without strain. HSE06 relaxed the atoms to 0.005 eV/Å without strain, and to 0.01 at each strain of the series. DD-r²SCAN and r²SCAN each moved the atoms again, without strain. Each method has its own lattice and elastic constants, and its cutoff's middle is 510 eV in HSE06, 570 eV in DD-r²SCAN and 570 eV in r²SCAN. DD-r²SCAN is a dielectric-dependent global hybrid on r²SCAN, whose 23.6% of exact exchange is the inverse of r²SCAN's optical permittivity. G₀W₀ gives only the slope of the host's gap, on r²SCAN's orbitals and lattice and among 6×6×2 k-points, and warned that its gap or screening isn't converged. Each relaxed cell was searched for lower electronic states. A strained one starts from the unstrained structure and magnetic order, so another form may come lower under strain. Dipoles come from the stress less the perfect supercell's, averaged over the defect's own symmetry. Charged formation energies have Kumagai and Oba's correction, with r²SCAN's static permittivity and its slope in the strain. Their dipoles take the band edge's own slope, in place of the program's estimated offset.", "known_error": "Against measurements, and as a share of their mean size, HSE06 missed the volumes of 12 dopants in Si, Ge, GaAs and diamond by 20% on average, the pressure shifts of 16 levels in Si, Ge, GaAs and InP by 19%, and the traceless dipoles of 6 defects in Si and diamond by 26%, with every clear sign right. Most of those levels' shifts are largely the band's own. No other host was checked, and so no oxide or nitride.", "definitions": "Strain and stress are positive in tension. The conventional cell's a lies along x and its b in the plane of x and y, and tensors are listed as xx, yy, zz, yz, xz and xy. The elastic dipole is minus the formation energy's slope in the strain, with the atoms' chemical potentials fixed. The relaxation volume is that energy's slope in the pressure, where 1 Å³ is 6.24 meV/GPa. It's the crystal's change of volume at a fixed number of sites. An atom's listed neighbours are only its nearest, and may leave out bonds that are over about a tenth longer. A charged defect's values depend on where its electrons go, and have the Fermi level tied to the valence band's top unless they name the conduction band. Where a strain splits either edge, dipoles and slopes take its mean, while the series takes the highest valence state and the lowest conduction one. Under biaxial strain the crystal is a film on the named plane with a free face, and under uniaxial stress a bar along the named direction with free sides, both by linear elasticity. Slopes are for the printed orientation under each equivalent plane or direction. The series takes at each sign the one that lowers the energy most, as if the defect could turn. Each charge is oriented and turned by itself, so the difference of two charges' printed slopes needn't be a level's. The values hold only for the printed form and its copies under the host's symmetry. Any form on an unlike site or along an unlike bond (basal instead of along c, or the reverse) wasn't strained, though it can lie close in energy and have slopes of the other sign.", "notes": ["By the search it can also take the charge -4, at which it wasn't strained."], "host_crystal": {"space_group": "P6_3mc", "a_b_c_Å": {"HSE06": [3.105, 3.105, 4.968], "DD-r²SCAN": [3.094, 3.094, 4.951], "r²SCAN": [3.107, 3.107, 4.979]}, "volume_per_atom_Å3": {"HSE06": 10.37, "DD-r²SCAN": 10.26, "r²SCAN": 10.41}, "bulk_modulus_GPa": {"HSE06": 212, "DD-r²SCAN": 220, "r²SCAN": 210}, "elastic_constants_in_HSE06_GPa": {"C11": 406, "C12": 140, "C13": 110, "C33": 381, "C44": 123, "C66": 133}, "band_gap_eV": {"HSE06": 5.62, "DD-r²SCAN": 6.79, "r²SCAN": 4.91}, "gap_under_pressure_meV_per_GPa": {"HSE06": 43.7, "DD-r²SCAN": 43.8, "r²SCAN": 42.1, "G₀W₀": 47.5}, "dipole_to_add_per_unit_charge_for_the_conduction_band_in_HSE06_eV": [12.2, 12.2, 4.4, 0.0, 0.0, 0.0]}, "states": [{"charge": 2, "net_spin_μB": 0, "structure_in_HSE06": {"point_group_within_0.1_Å": "3m", "in_words": "One As has 4 N at 1.81 to 1.82 Å, and lies on a site of Al, which in the perfect crystal has 4 neighbours at a mean 1.89 Å.", "nearest_atoms_Å": ["As 0.00 0.00 0.00", "N 0.00 -1.72 -0.58", "N 1.49 0.86 -0.58", "N -1.49 0.86 -0.58", "N 0.00 0.00 1.82"]}, "Bader_charges_and_volumes_in_HSE06": "As +2.33 e and 8.5 Å³; the perfect host's Al +2.48 e and 3.7 Å³; the perfect host's N -2.48 e and 17.0 Å³", "elastic_dipole_eV": {"HSE06": [-6.1, -6.1, 12.8, 0.0, 0.0, 0.0], "DD-r²SCAN": [-6.5, -6.5, 12.9, 0.0, 0.0, 0.0], "r²SCAN": [-5.5, -5.5, 13.6, 0.0, 0.0, 0.0]}, "relaxation_volume_Å3": {"HSE06": 0.7, "DD-r²SCAN": 0.6, "r²SCAN": 1.3}, "relaxation_volume_with_the_Fermi_level_at_the_conduction_band_Å3": {"HSE06": 14.7, "DD-r²SCAN": 14.6, "r²SCAN": 14.8}, "slopes_of_the_formation_energy": {"meV_per_%_of_biaxial_strain": {"(0 0 1)": {"HSE06": 196, "DD-r²SCAN": 203, "r²SCAN": 186}}, "meV_per_%_of_strain_under_uniaxial_stress": {"[1 0 0], [1 1 0], [0 1 0]": {"HSE06": 70, "DD-r²SCAN": 72, "r²SCAN": 66}}}}, {"charge": 0, "net_spin_μB": 0, "structure_in_HSE06": {"point_group_within_0.1_Å": "3m", "in_words": "One As has 3 N at 1.92 Å, and lies on a site of Al, which in the perfect crystal has 4 neighbours at a mean 1.89 Å. The host's other largest moves are N by 0.83 Å.", "nearest_atoms_Å": ["As 0.00 0.00 0.00", "N 0.00 -1.77 -0.73", "N -1.54 0.89 -0.72", "N 1.53 0.89 -0.72", "N 0.00 0.00 2.69"]}, "Bader_charges_and_volumes_in_HSE06": "As +1.40 e and 13.6 Å³", "elastic_dipole_eV": {"HSE06": [5.2, 5.2, 16.6, 0.0, 0.0, 0.0], "DD-r²SCAN": [5.1, 5.1, 17.5, 0.0, 0.0, 0.0], "r²SCAN": [5.6, 5.6, 16.8, 0.0, 0.0, 0.0]}, "relaxation_volume_Å3": {"HSE06": 7.2, "DD-r²SCAN": 7.1, "r²SCAN": 7.5}, "slopes_of_the_formation_energy": {"meV_per_%_of_biaxial_strain": {"(0 0 1)": {"HSE06": -8, "DD-r²SCAN": -4, "r²SCAN": -20}}, "meV_per_%_of_strain_under_uniaxial_stress": {"[1 0 0], [1 1 0], [0 1 0]": {"HSE06": -3, "DD-r²SCAN": -1, "r²SCAN": -7}}}}, {"charge": -2, "net_spin_μB": 0, "structure_in_HSE06": {"point_group_within_0.1_Å": "m", "in_words": "One As has 2 N at 1.99 Å, and lies 0.52 Å from a site of Al, which in the perfect crystal has 4 neighbours at a mean 1.89 Å. The host's other largest moves are N by 0.80 Å and N by 0.46 Å.", "nearest_atoms_Å": ["As 0.00 0.00 0.00", "N -1.26 -1.21 -0.95", "N 0.39 1.70 -0.96", "N 0.39 -0.25 2.47", "N 2.31 -1.36 -1.00"]}, "Bader_charges_and_volumes_in_HSE06": "As +0.28 e and 18.2 Å³", "elastic_dipole_eV": {"HSE06": [24.4, 21.4, 12.0, 1.2, -2.0, -2.6], "DD-r²SCAN": [25.2, 21.9, 13.0, 1.2, -2.2, -2.9], "r²SCAN": [24.4, 21.5, 11.6, 1.2, -2.1, -2.6]}, "relaxation_volume_Å3": {"HSE06": 14.2, "DD-r²SCAN": 14.2, "r²SCAN": 14.3}, "relaxation_volume_with_the_Fermi_level_at_the_conduction_band_Å3": {"HSE06": 0.2, "DD-r²SCAN": 0.2, "r²SCAN": 0.8}, "slopes_of_the_formation_energy": {"meV_per_%_of_biaxial_strain": {"(0 0 1)": {"HSE06": -388, "DD-r²SCAN": -398, "r²SCAN": -395}}, "meV_per_%_of_strain_under_uniaxial_stress": {"[1 0 0], [0 1 0]": {"HSE06": -157, "DD-r²SCAN": -163, "r²SCAN": -160}, "[1 1 0]": {"HSE06": -99, "DD-r²SCAN": -98, "r²SCAN": -103}}}}], "levels": [{"transition": "(+2/0)", "above_the_valence_band_eV": {"HSE06": 3.28, "DD-r²SCAN": 3.85, "r²SCAN": 2.63}, "growth_of_its_distance_from_the_valence_band_meV_per_GPa": {"HSE06": 20, "DD-r²SCAN": 20, "r²SCAN": 19}, "growth_of_its_distance_from_the_conduction_band_meV_per_GPa": {"HSE06": 24, "DD-r²SCAN": 23, "r²SCAN": 23}}, {"transition": "(0/-2)", "above_the_valence_band_eV": {"HSE06": 4.57, "DD-r²SCAN": 5.12, "r²SCAN": 3.98}, "growth_of_its_distance_from_the_valence_band_meV_per_GPa": {"HSE06": 22, "DD-r²SCAN": 22, "r²SCAN": 21}, "growth_of_its_distance_from_the_conduction_band_meV_per_GPa": {"HSE06": 22, "DD-r²SCAN": 22, "r²SCAN": 21}}], "agreement_of_the_methods": "Each of the defect's volumes and slopes has 3 methods. Of the 15 that aren't close to zero, they agree on every sign, and their range is a median 5% of the largest size. They agree on the order of the charges' volumes.", "series_in_HSE06": {"hydrostatic_pressure": {"volume_change_%": [-1.5, 0.0, 1.5], "pressure_GPa": [3.27, 0.0, -3.08], "band_gap_eV": [5.761, 5.623, 5.485], "charge_+2": {"change_in_formation_energy_meV": [17, 0, -15], "the_same_at_the_conduction_band_meV": [293, 0, -290], "mean_distance_from_As_to_its_4_nearest_N_Å": [1.805, 1.812, 1.819]}, "charge_0": {"change_in_formation_energy_meV": [142, 0, -142], "mean_distance_from_As_to_its_3_nearest_N_Å": [1.907, 1.915, 1.923]}, "charge_-2": {"change_in_formation_energy_meV": [279, 0, -279], "mean_distance_from_As_to_its_2_nearest_N_Å": [1.984, 1.993, 2.002]}, "(+2/0)_above_the_valence_band_eV": [3.344, 3.281, 3.217], "(0/-2)_above_the_valence_band_eV": [4.636, 4.567, 4.498]}, "biaxial_strain_on_(0 0 1)": {"strain_%": [-2.0, -1.0, 0.0, 1.0, 2.0], "stress_GPa": [-10.51, -5.05, 0.0, 4.65, 8.92], "volume_change_per_unit_strain": 1.42, "band_gap_eV": [6.014, 5.84, 5.623, 5.405, 5.189], "rise_of_the_valence_top_beyond_its_mean_slope_meV": [28, -2, 0, -4, -15], "charge_+2": {"change_in_formation_energy_meV": [-338, -201, 0, 185, 354], "the_same_at_the_conduction_band_meV": [445, 234, 0, -250, -513], "mean_distance_from_As_to_its_4_nearest_N_Å": [1.799, 1.805, 1.812, 1.818, 1.825]}, "charge_0": {"change_in_formation_energy_meV": [4, 5, 0, -12, -31], "mean_distance_from_As_to_its_3_nearest_N_Å": [1.889, 1.902, 1.915, 1.929, 1.944]}, "charge_-2": {"change_in_formation_energy_meV": [650, 373, 0, -389, -791], "mean_distance_from_As_to_its_2_nearest_N_Å": [1.962, 1.976, 1.993, 2.012, 2.035]}, "(+2/0)_above_the_valence_band_eV": [3.452, 3.384, 3.281, 3.182, 3.088], "(0/-2)_above_the_valence_band_eV": [4.89, 4.751, 4.567, 4.379, 4.188]}, "uniaxial_stress_along_[1 0 0]_unless_another_is_named": {"strain_%": [-1.0, 0.0, 1.0], "stress_GPa": [-3.53, 0.0, 3.35], "volume_change_per_unit_strain": 0.51, "band_gap_eV": [5.698, 5.623, 5.544], "charge_+2": {"change_in_formation_energy_meV": [-69, 0, 67], "the_same_at_the_conduction_band_meV": [82, 0, -90], "mean_distance_from_As_to_its_4_nearest_N_Å": [1.81, 1.812, 1.814]}, "charge_0": {"change_in_formation_energy_meV": [0, 0, -6], "mean_distance_from_As_to_its_3_nearest_N_Å": [1.91, 1.915, 1.92]}, "charge_-2": {"direction": ["[1 1 0]", null, "[1 0 0]"], "change_in_formation_energy_meV": [93, 0, -160], "mean_distance_from_As_to_its_2_nearest_N_Å": [1.98, 1.993, 1.996]}, "(+2/0)_above_the_valence_band_eV": [3.316, 3.281, 3.244], "(0/-2)_above_the_valence_band_eV": [4.613, 4.567, 4.49]}}, "run_times": ["HSE06 relaxation and search for lower states of the perfect supercell, in the DFT code (160 atoms): 27 s on one H200.", "HSE06 relaxation and search for lower states, in the DFT code, 3 runs (160 atoms): 24 to 30 s each on one H200.", "HSE06 relaxations and searches for lower states under strain of the perfect supercell, in the DFT code, 4 runs (160 atoms): 36 to 61 s each on one H200.", "HSE06 relaxations and searches for lower states under strain, in the DFT code, 2 runs (160 atoms): 138 to 148 s each on one H200.", "HSE06 relaxations and searches for lower states under strain, in the DFT code (160 atoms): 162 s on one H100.", "DD-r²SCAN relaxation and search for lower states of the perfect supercell, in the DFT code (160 atoms): 27 s on one H200.", "DD-r²SCAN relaxation and search for lower states, in the DFT code, 3 runs (160 atoms): 30 to 38 s each on one H200.", "r²SCAN relaxation and search for lower states of the perfect supercell, in the DFT code (160 atoms): 79 s on 8 vCPUs (AMD EPYC).", "r²SCAN relaxation and search for lower states, in the DFT code, 3 runs (160 atoms): 87 to 144 s each on 8 vCPUs (AMD EPYC)."]}